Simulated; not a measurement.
{"formula": "Lu2PoO2", "space_group": "I4/mmm", "property": "orbital make-up of the electronic states", "method": {"name": "r²SCAN, with Löwdin's projections of the states", "program": "our DFT code", "known_error": "In our tests on 61 crystals, our DFT code and VASP agreed within 0.05 eV on a centre and 1 point on a share nine times in ten, but another choice of orbitals often changes a share by 10 to 60% of itself, and typically moves a centre by 0.1 eV, or by 0.3 for an early metal's d and 0.7 for a metal's p."}, "notes": ["Our DFT code projects the states on free atoms' orbitals, made orthogonal by Löwdin's method, and our own script averages over energy, so counts and shares are approximate.", "A shell's centre is the mean energy of the middle 80% of its filled states, over all its element's atoms, and its marks are the means around their 10% and 90% points. Its count includes its share of the bonds, so a formally empty shell has one too.", "What a shell has below the lowest energy that is counted, as in the 2s bands of N, O and F, is left out, so its count can be short.", "Energies are from the valence-band top, and states are counted down to −12 eV. A shell may have gaps between its marks, so its centre is a mean and needn't be a level. Weight in a distant band can pull a mark far out, and the centre too.", "The shares of the highest filled and the lowest empty state are means over any states that are degenerate with them. Those within 0.3 eV can differ, since a flatter band nearby can outweigh that state.", "The d shell of Lu is wide enough to take in part of the neighbours' states, so its weight in the filled states can be too high.", "r²SCAN puts Lu's filled 4f levels too high, so their centre is too shallow.", "These states are calculated without spin–orbit coupling, which would split Lu 4f and Po 6p.", "The remaining notes are on the crystal's structure and ground state.", "Nearly all the compounds of Po from which the hull is built are copies of like elements' compounds, so a missing competing phase is likelier than usual.", "With spin–orbit coupling a gap in r²SCAN is usually too narrow, so it needn't be nearer the real one than the gap without."], "caution": "Some of these results are doubtful; see the notes after them.", "values": {"filled_shells": {"Lu 5d": {"electrons_per_atom": 1.3, "centre_eV": -4.68, "lower_mark_eV": -6.4, "upper_mark_eV": -1.8}, "Lu 4f": {"electrons_per_atom": 14.0, "centre_eV": -5.03, "lower_mark_eV": -5.4, "upper_mark_eV": -4.7}, "Po 6p": {"electrons_per_atom": 4.6, "centre_eV": -2.56, "lower_mark_eV": -4.7, "upper_mark_eV": -0.8}, "O 2p": {"electrons_per_atom": 4.9, "centre_eV": -5.11, "lower_mark_eV": -6.4, "upper_mark_eV": -3.3}}, "shares_within_0.3_eV_of_the_valence_band_top_percent": {"Po 6p": 80, "Lu 5d": 15, "O 2p": 3, "the rest": 1}, "shares_within_0.3_eV_of_the_conduction_band_bottom_percent": {"Lu 5d": 55, "O 2p": 4, "Po 6p": 1, "the rest": 40}, "shares_of_the_highest_filled_state_percent": {"Po 6p": 81, "Lu 5d": 15, "O 2p": 3, "the rest": 1}, "shares_of_the_lowest_empty_state_percent": {"Lu 5d": 52, "O 2p": 5, "the rest": 44}}, "structure": {"cell": {"a": 3.887, "c": 12.398}, "sites": [["Lu", "4e", 0, 0, 0.3338], ["Po", "2a", 0, 0, 0], ["O", "4d", 0, 0.5, 0.25]], "relaxed_in": "r²SCAN", "starting_structure": "a guess, made by putting other elements into another crystal's structure, with its cell estimated from like compounds, by learned potentials and a fit to DFT's volumes"}, "ground_state": {"method": "r²SCAN", "program": "our DFT code", "energy_above_hull_meV_per_atom": 0, "magnetic_order": "none"}, "notes_on_the_results": {"notes": ["The rest of the states lies in shells that aren't named, such as most elements' outer s, or in no orbital, as between the atoms. At the conduction-band bottom it is so large that the named shells are a poor description. Most metals' empty p shells aren't projected on, so their neighbours' counts and shares take in part of that weight.", "The remaining notes are on the crystal's structure and ground state.", "Spin–orbit coupling narrows the gap in r²SCAN little, if at all. In our tests on such compounds of Pb, Bi or Po, that gap was typically 20 to 30% narrower than HSE06's, which may itself be too wide."]}, "run_times": {"this_property": ["Our DFT code, r²SCAN single point with density of states (5 atoms, 8×8×8 k-mesh, 15×15×15 k-mesh for the density of states): 41 s on 4 vCPUs (Intel Xeon)."]}}